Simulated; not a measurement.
{"property": "cleavage with guests", "host": "Cu", "host_structure": "fcc", "plane": "(1 1 1)", "guest": "Ti on Cu sites", "coverage": "4.52 per nm², which is 1 in 4 of the plane's own cells", "series": ["The cleavage of fcc Cu on (1 1 1), with guests on Cu sites, 1 in 4 cells", "The cleavage of fcc Cu on (1 1 1), with Ti on Cu sites"], "definition": "The guests lie in an ordered sheet at the cut. The work of separation is the energy to part the crystal at a cut, per unit area, and so is the sum of the two new faces' energies. The rigid one moves the two sides apart with no atom relaxed, and the traction is its slope with the opening. The relaxed work's change for each guest is the guest's energy on the new face less that in the crystal, which is the segregation energy in Rice and Wang's theory of embrittlement. A negative one weakens the crystal. The number of guests is fixed, as in a fast fracture, and every cell is neutral. The relaxed work takes them from their lowest form in the crystal to their lowest on a face, and the rigid one parts the crystal as it has relaxed around them. The rigid values are those of one cut. The cut one layer further along, or one that leaves the guests on the other half, can be weaker. Other defects of the same atoms in the crystal, such as an interstitial guest beside a vacancy, weren't searched, and may be lower. The z axis is the plane's normal, so a slab's upper face is (1 1 1).", "method": "r²SCAN in VASP 6.6.1 (a patched build), on 28 sites that are 14.4 Å thick, in a cell of 5.05 × 5.05 Å at 60°, with about 12.5 Å of vacuum once they're apart. The learned potential PET-MAD ranked the plane's cuts, of which r²SCAN's lowest was taken, and searched the clean faces for a reconstruction in this cell. It then relaxed the guest from the faces' outermost Cu sites, and from each sort of Cu site in the crystal, in 22 relaxations. r²SCAN relaxed the lowest forms, and every value and structure here is DFT's. In the crystal the plane's lattice and the cell's lean were held, and its height relaxed on the coarser mesh, so the traction at no opening isn't quite zero. Moments were tried with the guest in the crystal and on a face. Proposed forms in which a layer peels off, or a whole dense plane of a clean face slides onto other sites, were left out, since in a metastable crystal they begin another phase. The slab's middle, with 4 of its atoms, was held as in the crystal. The rest was relaxed on 36 k-points, and the energy is on 108 k-points, with Methfessel–Paxton smearing of 0.3 eV and, where its faces differ, a dipole correction. A relaxation had that only if the slab has a gap and its two vacuum levels differ by over 1 eV. The closed cell has the same points in the plane, and its cut was opened by lengthening its third vector, with fewer points along that as it opens, which can move the curve's tail by up to 3% of the work. All values are from plane waves to 600 eV and the PAW datasets Cu_GW and Ti_sv_GW. Stresses were corrected for the basis's Pulay stress. The clean cells were run without spin. PBEsol, RPBE and r²SCAN+rVV10 repeated the key energies, and the traction at r²SCAN's peak, as single points on its structures, strained to their own lattices, but for r²SCAN+rVV10, which is on r²SCAN's. The other functionals had the starting moments of r²SCAN's magnetic states, and tried no others. Bader's charges are from critic2. Neighbours are listed out to 3.08 Å, or to 1.22 times the nearest one's distance if that is more, and gaps are those on the k-mesh. There is no spin–orbit coupling, zero-point motion or temperature.", "known_errors": "On the cases calculated so far, the main method missed its check against published measurements, most of them taken from abstracts or at second hand: against solutes' measured enthalpies of segregation to elements' surfaces, the sign was right in 63 of 69. The size was off by 85% (0.33 eV) at the median of 30, and typically 1.7 times the measured one, and the order was right in 87% of the pairs whose measurements differ by over 30%. In a few tests, a finer k-mesh, a thicker slab or single points in a second code, our DFT code, moved a guest's change in the relaxed work by about 0.01 eV, or under 1% of its cell's work. A harder search of 9 random cases moved none by over 0.01 eV. Those forms are included, but a face, or a guest on a site, may have a lower one too. The changes in the rigid work and the traction depend far more on the guest's form, and on how it lies to the cut: with N in AlN, two equally low forms give the first as 0.0 and −1.0 eV. ", "doubts": ["Some of these results are doubtful; see the notes after them."], "change_in_the_relaxed_work_eV_per_guest": {"r2SCAN": -0.13, "PBEsol": -0.08, "RPBE": 0.14, "r2SCAN+rVV10": -0.14}, "agreement_on_that_change": "The methods disagree on the sign. They span 0.28 eV, or 229% of their mean size.", "change_in_the_relaxed_work_percent": {"r2SCAN": -2.9, "PBEsol": -1.8, "RPBE": 4.4, "r2SCAN+rVV10": -2.8}, "change_in_the_rigid_work_eV_per_guest": {"r2SCAN": -0.04, "PBEsol": -0.04, "RPBE": 0.13, "r2SCAN+rVV10": -0.06}, "change_in_the_peak_traction_percent": {"r2SCAN": -1.0, "PBEsol": -1.2, "RPBE": 1.9, "r2SCAN+rVV10": -0.8}, "agreement_on_the_traction's_change": "A method is within 1.5 percentage points of zero, so the sign is unsure. The methods span 3.1 percentage points, or 253% of their mean size.", "relaxed_work_of_separation_J_per_m2": {"with_guests": {"r2SCAN": 3.05, "PBEsol": 3.23, "RPBE": 2.32, "r2SCAN+rVV10": 3.62}, "clean": {"r2SCAN": 3.14, "PBEsol": 3.29, "RPBE": 2.22, "r2SCAN+rVV10": 3.72}}, "peak_traction_GPa": {"with_guests": {"r2SCAN": 22.0, "PBEsol": 23.4, "RPBE": 17.7, "r2SCAN+rVV10": 23.9}, "clean": {"r2SCAN": 22.2, "PBEsol": 23.7, "RPBE": 17.3, "r2SCAN+rVV10": 24.0}}, "cut": {"bonds_broken_in_the_cell": "12 Cu–Cu of 2.53 Å", "outermost_atoms": "4 Cu on both faces", "gap_between_its_atomic_planes_ang": 2.06}, "perfect_crystal_r2SCAN": {"space_group": "Fm-3m (225)", "conventional_cell_to_which_the_indices_refer": {"a_ang": 3.573}, "atoms": [{"element": "Cu", "neighbours_ang": "12 Cu at 2.527", "bader_charge_e": 0.0}]}, "guest_in_the_crystal_r2SCAN": {"distance_from_the_cut's_middle_ang": 1.07, "neighbours_ang": "6 Cu at 2.527, 6 Cu at 2.592", "bader_charge_e": 1.34, "expansion_along_the_normal_ang": 0.13, "starts_on_the_coarser_mesh": [{"start": "one of the search's", "ended": "as the one given"}], "structure": {"cell_ang": [[5.053, 0.0, 0.0], [2.527, 4.376, 0.0], [-2.527, -1.459, 14.574]], "atoms_ang": ["Cu 1.263 0.729 1.038", "Cu 2.522 1.456 3.142", "Cu 3.790 2.188 5.208", "Cu 5.050 2.916 7.277", "Cu 6.317 3.647 9.315", "Cu 7.570 4.370 11.399", "Cu 2.516 2.924 1.094", "Cu 3.790 3.652 3.142", "Cu 5.050 4.378 5.216", "Cu 6.317 5.110 7.277", "Cu 7.576 5.838 9.350", "Cu 8.844 6.577 11.399", "Cu 10.107 7.294 13.533", "Cu 3.790 0.717 1.094", "Cu 5.058 1.456 3.142", "Cu 6.317 2.184 5.216", "Cu 7.583 2.916 7.277", "Cu 8.844 3.642 9.350", "Cu 10.117 4.370 11.399", "Cu 11.370 5.106 13.533", "Cu 5.064 2.924 1.094", "Cu 6.317 3.647 3.177", "Cu 7.583 4.378 5.216", "Cu 8.844 5.106 7.285", "Cu 10.111 5.838 9.350", "Cu 11.370 6.565 11.455", "Cu 12.634 7.294 13.533", "Ti 8.844 5.106 13.533"]}}, "guest_on_a_face_r2SCAN": {"face": "upper", "height_over_the_host's_outermost_atom_ang": 0.4, "neighbours_ang": "6 Cu at 2.559, 3 Cu at 2.808", "bader_charge_e": 1.23, "moment_muB": 0.74, "work_function_eV": {"upper_face": 3.99, "lower_face": 4.85}, "moment_muB_per_cell": 1.05, "starts_on_the_coarser_mesh": [{"start": "one of the search's", "energy_eV": 0.02, "face": "upper", "height_over_the_host's_outermost_atom_ang": 0.3, "neighbours_ang": "6 Cu at 2.545, 3 Cu at 2.735"}, {"start": "a trial of moments", "ended": "as the one given"}], "structure": {"cell_ang": [[5.053, 0.0, 0.0], [2.527, 4.376, 0.0], [0.0, 0.0, 24.9]], "atoms_ang": ["Cu 1.264 0.728 6.294", "Cu 2.527 1.458 8.337", "Cu 3.790 2.187 10.385", "Cu 5.054 2.917 12.439", "Cu 6.317 3.646 14.513", "Cu 7.598 4.386 16.567", "Cu 2.527 2.917 6.294", "Cu 3.790 3.646 8.337", "Cu 5.055 4.375 10.386", "Cu 6.317 5.105 12.439", "Cu 7.581 5.834 14.496", "Cu 8.844 6.543 16.567", "Cu 10.104 7.295 18.576", "Cu 3.790 0.728 6.294", "Cu 5.054 1.458 8.337", "Cu 6.317 2.188 10.386", "Cu 7.580 2.917 12.439", "Cu 8.844 3.646 14.496", "Cu 10.089 4.386 16.567", "Cu 11.371 5.101 18.576", "Cu 5.054 2.917 6.294", "Cu 6.317 3.646 8.335", "Cu 7.579 4.375 10.386", "Cu 8.844 5.105 12.439", "Cu 10.107 5.834 14.496", "Cu 11.371 6.564 16.534", "Cu 12.637 7.295 18.576", "Ti 8.844 5.105 18.978"]}}, "clean_slab_r2SCAN": {"work_function_eV": 4.85, "largest_move_from_the_crystal's_sites_ang": 0.03}, "rigid_opening_with_guests_r2SCAN": {"columns": ["opening_ang", "energy_J_per_m2", "traction_GPa"], "rows": ["0 | 0.0 | 0.26", "0.25 | 0.271 | 18.1", "0.45 | 0.683 | 21.9", "0.51 | 0.814 | 22.0", "0.65 | 1.117 | 21.4", "0.9 | 1.609 | 17.9", "1.4 | 2.315 | 10.7", "2.2 | 2.854 | 3.8", "apart | 3.116 | –"]}, "rigid_opening_clean_r2SCAN": {"columns": ["opening_ang", "energy_J_per_m2", "traction_GPa"], "rows": ["0 | 0.0 | -0.19", "0.25 | 0.274 | 18.7", "0.45 | 0.694 | 22.2", "0.65 | 1.133 | 21.2", "0.9 | 1.622 | 17.8", "1.4 | 2.318 | 10.5", "2.2 | 2.866 | 4.09", "apart | 3.148 | –"]}, "notes_on_the_results": {"doubts": ["From either of two starts, a single point for PBEsol's value kept under half the moments of the state that it repeats, so it may be another magnetic state's."]}, "run_times": ["r²SCAN relaxation of the crystal, in VASP (1 atoms): 227 s on 16 vCPUs (AMD EPYC).", "a search of cuts and their faces on the learned potential PET-MAD (7 atoms): 66 s on 16 vCPUs (Intel Xeon).", "r²SCAN relaxation of a slab, in VASP (7 atoms): 104 s on 16 vCPUs (AMD EPYC).", "r²SCAN relaxation of a slab, from a shake, in VASP (7 atoms): 236 s on 16 vCPUs (AMD EPYC).", "a search of faces in a wider cell on the learned potential PET-MAD (28 atoms): 185 s on 16 vCPUs (AMD EPYC).", "r²SCAN relaxation of a slab, in VASP, 3 runs (28 atoms): 208 to 2,191 s each on 32 vCPUs (AMD EPYC).", "r²SCAN relaxation of a slab, from a shake, in VASP (28 atoms): 1,334 s on 32 vCPUs (AMD EPYC).", "a search of a guest's sites on the learned potential PET-MAD (28 atoms): 105 s on 16 vCPUs (AMD EPYC).", "r²SCAN single point of the closed cell, in VASP, 3 runs (28 atoms): 262 to 1,011 s each on 32 vCPUs (AMD EPYC, Intel Xeon).", "r²SCAN single point of a slab, in VASP, 4 runs (28 atoms): 342 to 1,760 s each on 32 vCPUs (AMD EPYC).", "r²SCAN single point of a partly opened cut, in VASP, 13 runs (28 atoms): 322 to 765 s each on 32 vCPUs (AMD EPYC, Intel Xeon).", "PBEsol relaxation of the crystal, in VASP (1 atoms): 38 s on 16 vCPUs (AMD EPYC).", "PBEsol single point of the closed cell, in VASP, 2 runs (28 atoms): 480 to 533 s each on 32 vCPUs (AMD EPYC).", "PBEsol single point of a slab, in VASP, 5 runs (28 atoms): 227 to 1,225 s each on 32 vCPUs (AMD EPYC, Intel Xeon).", "PBEsol single point of a partly opened cut, in VASP, 2 runs (28 atoms): 206 to 343 s each on 32 vCPUs (AMD EPYC).", "RPBE relaxation of the crystal, in VASP (1 atoms): 43 s on 16 vCPUs (AMD EPYC).", "RPBE single point of the closed cell, in VASP, 2 runs (28 atoms): 441 to 565 s each on 32 vCPUs (AMD EPYC).", "RPBE single point of a slab, in VASP, 4 runs (28 atoms): 289 to 954 s each on 32 vCPUs (AMD EPYC).", "RPBE single point of a partly opened cut, in VASP, 2 runs (28 atoms): 268 to 318 s each on 32 vCPUs (AMD EPYC, Intel Xeon).", "r²SCAN+rVV10 single point of the closed cell, in VASP, 2 runs (28 atoms): 982 to 1,129 s each on 32 vCPUs (AMD EPYC).", "r²SCAN+rVV10 single point of a slab, in VASP, 5 runs (28 atoms): 476 to 3,541 s each on 32 vCPUs (AMD EPYC, Intel Xeon).", "r²SCAN+rVV10 single point of a partly opened cut, in VASP, 2 runs (28 atoms): 475 to 550 s each on 32 vCPUs (AMD EPYC, Intel Xeon).", "r²SCAN relaxation of the crystal with its guest, in VASP (28 atoms): 641 s on 32 vCPUs (AMD EPYC).", "r²SCAN trial of moments, in VASP (28 atoms): 547 s on 32 vCPUs (AMD EPYC)."]}